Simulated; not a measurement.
{"material": "R-3m NaYS₂(10-14) on P4/nmm LaCuOS(001)", "family": "junctions of semiconductors and insulators", "design": {"substrate": "LaCuOS", "film": "NaYS2", "fit": 1}, "method": "One abrupt interface between two stoichiometric slabs in vacuum, at 0 K, with the film strained to the substrate. Each crystal was relaxed beforehand in r²SCAN+rVV10 in VASP. The learned potential PET-MAD ranked its faces and endings, and with D3 chose the arrangement, and but for a ferromagnet set the film's thinning and inner displacements and each slab's far face, which DFT holds as they are. r²SCAN+rVV10 in our DFT code (PAW, 480 eV, dipole correction) relaxed up to 6 Å on each side of the interface, and the same atoms of each slab alone, for up to three pairs of endings. The values are those of the pair with the highest work of separation less what its two cuts cost in the potential. Band edges are those of the unstrained bulk crystals in HSE06, plus any spin–orbit shift from r²SCAN in VASP, lined up by the atoms' potentials in each slab's middle, and followed to the interface along any field there.", "check_against_measurements": {"summary": "The valence offsets were compared with published measurements on 103 pairs, whatever face was measured, and the conduction offsets on 40, many of them derived from measured gaps. They were 0.91 and 0.93 eV off (root mean square). Half of the valence offsets were within 0.38 eV, but 19 missed by over 1 eV, and the worst by 3.9 eV. Sorted afterwards, those with a face that is said to be made neutral by a partly filled plane, or with a warning of a field, did no better than predicting no change, and those with a gap of over 6 eV were about 1.2 eV off. The work and the dipole are unchecked. About a fifth of the library was added after this comparison: most of its magnets, ordered alloys and semimetals, every crystal of over 24 atoms, and those with Pr, Nd or a noble gas.", "properties": {"valence offset": {"bar": "missed, with a mean error in a change of 0.92 eV, against a bar of 0.35 and 1.76 for predicting no change", "least_change_taken_as_resolved": "0.95 eV"}, "conduction offset": {"bar": "missed, with a mean error in a change of 0.70 eV, against a bar of 0.35 and 1.42 for predicting no change", "least_change_taken_as_resolved": "0.95 eV"}}}, "known_limit": "An outer plane is only partly filled on LaCuOS(001) (which keeps Cu of a plane of Cu₂). Such a face's bare levels may be far from a real surface's, and so may the line-up where the crystals hardly bond. The comparison with measurements didn't count these among its partly filled polar planes. Our DFT code often warns that a k-mesh, which is shifted off Γ, lacks the crystal's symmetry. For 107 bulk crystals with that warning, the HSE06 gaps were within 0.1 eV of VASP's. Its effect on the slabs is untested.", "warnings": ["Nothing tests whether the two crystals would react, or whether this interface could be grown. Other faces, endings or oxygen contents can give very different values."], "substrate": {"formula": "LaCuOS", "space_group": "P4/nmm", "lattice_lengths_A": [3.965, 3.965, 8.464], "face": "(001)", "cells_in_the_ending": 1, "outer_planes_before_relaxing": "Cu, S at 1.3 Å, La at 3.0 Å", "hse06_gap_eV": 2.86, "spin_orbit_coupling_included": true, "bare_ionisation_energy_eV": 5.03, "bare_electron_affinity_eV": 2.17}, "film": {"formula": "NaYS2", "space_group": "R-3m", "lattice_lengths_A": [3.959, 3.959, 19.667], "face": "(10-14)", "cells_in_the_ending": 1, "outer_planes_before_relaxing": "NaYS₂, NaYS₂ at 2.9 Å", "hse06_gap_eV": 3.18, "spin_orbit_coupling_included": true, "bare_ionisation_energy_eV": 5.78, "bare_electron_affinity_eV": 2.6}, "fit": "1 cell of NaYS₂(10-14) on 2 of LaCuOS(001), with [1-210] along [100], in 31.4 Å² and 76 atoms; the film is strained by +0.1% and −0.8% in the plane and +0.4% along its normal", "values": {"valence_offset_eV": -1.29, "conduction_offset_eV": -0.96, "work_of_separation_J_per_m2": 1.39, "shortest_distance_across_A": 2.25, "interface_dipole_eV": -0.53, "alignment": "staggered (type II), with the lower conduction edge in NaYS₂ and the higher valence edge in LaCuOS"}, "standard_errors": {}, "definitions": {"valence_offset_eV": "The film's valence edge less the substrate's.", "conduction_offset_eV": "The film's conduction edge less the substrate's.", "work_of_separation_J_per_m2": "The energy to part the interface into two relaxed slabs, with the film still strained.", "shortest_distance_across_A": "The shortest distance between an atom of the substrate and one of the film.", "interface_dipole_eV": "How far joining raises the film's levels against the substrate's, from where a common vacuum level puts them."}, "search": ["the learned potential PET-MAD, with D3's dispersion, relaxed 32 placings, and has a work of separation of 1.51 J/m² for this one", "LaCuOS ends, before relaxing and in one cell of its face, in Cu, S at 1.3 Å, La at 3.0 Å", "NaYS₂ ends, before relaxing and in one cell of its face, in NaYS₂, NaYS₂ at 2.9 Å"], "other_endings": [], "bonding": "shortest distance across 2.25 Å (S–Cu, the film's atom first); contacts within 1.17 times their covalent radii and 0.7 Å of both atoms' shortest: S–Cu 6.4 per nm² at 2.25–2.26 Å, Y–S 3.2 per nm² at 2.86 Å", "structure": {"cell_A": [[3.965, 0.0, 0.0], [0.0, 7.929, 0.0], [0.0, 0.0, 57.6]], "symbols": "Cu S La O O La S Cu Cu S La O O La S Cu Cu S La O O La S Cu Cu S La O O La S Cu Cu S La O O La S Cu Cu S La O O La S Cu S Na Y S S Na Y S S Na Y S S Na Y S S Na Y S S Na Y S S Na Y S", "substrate_atoms": 48, "positions_from_the_learned_potential_A": [[3.96, 7.92, 6.97], [0.0, 1.97, 7.76], [1.98, 0.0, 9.51], [0.0, 0.0, 10.75], [1.98, 1.98, 10.77], [0.0, 1.98, 12.03], [1.98, 0.0, 13.62], [0.0, 0.0, 14.97], [1.98, 1.98, 14.97], [0.0, 1.98, 16.32], [1.98, 0.0, 17.94], [0.0, 0.0, 19.2], [1.98, 1.98, 19.2], [0.0, 1.98, 20.47], [1.98, 0.0, 22.09], [0.0, 0.0, 23.43], [1.98, 1.98, 23.43], [0.0, 1.98, 24.78], [1.98, 7.93, 26.39], [0.0, 0.0, 27.62], [1.98, 1.99, 27.67], [0.01, 1.96, 28.91], [1.93, 7.92, 30.52], [2.27, 1.92, 31.56], [3.96, 3.95, 6.97], [0.0, 5.94, 7.76], [1.98, 3.97, 9.51], [0.0, 3.96, 10.75], [1.98, 5.95, 10.77], [0.0, 5.95, 12.03], [1.98, 3.96, 13.62], [0.0, 3.96, 14.97], [1.98, 5.95, 14.97], [0.0, 5.95, 16.32], [1.98, 3.96, 17.94], [0.0, 3.96, 19.2], [1.98, 5.95, 19.2], [0.0, 5.95, 20.47], [1.98, 3.96, 22.09], [0.0, 3.96, 23.43], [1.98, 5.95, 23.43], [0.0, 5.95, 24.78], [1.98, 3.96, 26.41], [3.96, 3.96, 27.67], [1.98, 5.95, 27.66], [0.01, 5.97, 28.91], [1.65, 3.97, 30.74], [2.24, 6.0, 31.59], [3.15, 1.63, 50.63], [1.17, 3.71, 50.5], [1.16, 7.8, 50.34], [3.15, 5.87, 50.42], [1.16, 7.64, 47.7], [3.14, 1.8, 47.7], [3.15, 5.72, 47.69], [1.16, 3.86, 47.59], [3.14, 5.69, 44.93], [1.16, 7.77, 44.85], [1.16, 3.81, 44.85], [3.15, 1.93, 44.77], [1.16, 3.74, 42.1], [3.14, 5.83, 42.03], [3.15, 1.86, 42.03], [1.16, 7.91, 41.95], [3.14, 1.8, 39.28], [1.16, 3.88, 39.2], [1.16, 7.85, 39.2], [3.15, 5.97, 39.13], [1.16, 7.79, 36.46], [3.14, 1.95, 36.42], [3.14, 5.91, 36.4], [1.16, 4.04, 36.29], [3.18, 5.86, 33.64], [1.14, 0.04, 33.61], [1.19, 3.92, 33.54], [3.19, 2.07, 33.6]], "relaxed_positions_A": [[3.96, 7.92, 6.97], [0.0, 1.97, 7.76], [1.98, 0.0, 9.51], [0.0, 0.0, 10.75], [1.98, 1.98, 10.77], [0.0, 1.98, 12.03], [1.98, 0.0, 13.62], [0.0, 0.0, 14.97], [1.98, 1.98, 14.97], [0.0, 1.98, 16.32], [1.98, 0.0, 17.94], [0.0, 0.0, 19.2], [1.98, 1.98, 19.2], [0.0, 1.98, 20.47], [1.98, 0.0, 22.09], [0.0, 0.0, 23.43], [1.98, 1.98, 23.43], [0.0, 1.98, 24.78], [2.0, 7.93, 26.39], [0.01, 0.0, 27.63], [2.0, 1.98, 27.68], [0.03, 1.96, 28.93], [1.94, 7.92, 30.56], [2.25, 1.93, 31.59], [3.96, 3.95, 6.97], [0.0, 5.94, 7.76], [1.98, 3.97, 9.51], [0.0, 3.96, 10.75], [1.98, 5.95, 10.77], [0.0, 5.95, 12.03], [1.98, 3.96, 13.62], [0.0, 3.96, 14.97], [1.98, 5.95, 14.97], [0.0, 5.95, 16.32], [1.98, 3.96, 17.94], [0.0, 3.96, 19.2], [1.98, 5.95, 19.2], [0.0, 5.95, 20.47], [1.98, 3.96, 22.09], [0.0, 3.96, 23.43], [1.98, 5.95, 23.43], [0.0, 5.95, 24.78], [1.99, 3.96, 26.41], [3.97, 3.96, 27.68], [2.0, 5.95, 27.67], [0.02, 5.97, 28.93], [1.67, 3.97, 30.76], [2.23, 5.99, 31.62], [3.12, 1.63, 50.68], [1.14, 3.71, 50.55], [1.14, 7.8, 50.39], [3.12, 5.88, 50.47], [1.13, 7.64, 47.75], [3.12, 1.8, 47.75], [3.12, 5.73, 47.74], [1.14, 3.86, 47.64], [3.12, 5.69, 44.98], [1.14, 7.78, 44.9], [1.14, 3.81, 44.9], [3.12, 1.93, 44.82], [1.13, 3.75, 42.16], [3.12, 5.83, 42.08], [3.12, 1.87, 42.08], [1.14, 7.92, 42.0], [3.12, 1.8, 39.33], [1.14, 3.89, 39.26], [1.14, 7.85, 39.25], [3.12, 5.97, 39.18], [1.13, 7.79, 36.52], [3.11, 1.95, 36.46], [3.11, 5.91, 36.44], [1.14, 4.04, 36.33], [3.15, 5.86, 33.69], [1.11, 0.04, 33.62], [1.16, 3.91, 33.57], [3.14, 2.06, 33.65]], "largest_force_eV_per_A": 0.053}, "run_times": ["structure search with the learned potential PET-MAD and D3 (76 atoms): 115 s on 16 vCPUs (AMD EPYC).", "r²SCAN+rVV10 potentials and edges of a bulk crystal in our DFT code, 2 runs (4 to 8 atoms): 4 to 6 s each on 16 vCPUs (AMD EPYC).", "HSE06 band edges of a bulk crystal in our DFT code, 2 runs (4 to 8 atoms): 6 to 9 s each on 16 vCPUs (AMD EPYC).", "r²SCAN+rVV10 relaxation of a slab in our DFT code, 3 runs (28 to 76 atoms): 18 to 163 s each on 16 vCPUs (AMD EPYC, Intel Xeon).", "r²SCAN+rVV10 single point of a slab in our DFT code, 3 runs (28 to 76 atoms): 32 to 86 s each on 16 vCPUs (AMD EPYC, Intel Xeon)."]}